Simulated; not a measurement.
{"formula": "TlCm3O6", "space_group": "Cmc2_1", "property": "orbital make-up of the electronic states", "method": {"name": "r²SCAN, with Löwdin's projections of the states", "program": "our DFT code", "known_error": "In our tests on 61 crystals, our DFT code and VASP agreed within 0.05 eV on a centre and 1 point on a share nine times in ten, but another choice of orbitals often changes a share by 10 to 60% of itself, and typically moves a centre by 0.1 eV, or by 0.3 for an early metal's d and 0.7 for a metal's p."}, "notes": ["Our DFT code projects the states on free atoms' orbitals, made orthogonal by Löwdin's method, and our own script averages over energy, so counts and shares are approximate.", "A shell's centre is the mean energy of the middle 80% of its filled states, over all its element's atoms, and its marks are the means around their 10% and 90% points. Its count includes its share of the bonds, so a formally empty shell has one too.", "What a shell has below the lowest energy that is counted, as in the 2s bands of N, O and F, is left out, so its count can be short.", "Energies are from the valence-band top, and states are counted down to −12 eV, or −17 for Tl 6s. A shell may have gaps between its marks, so its centre is a mean and needn't be a level. Weight in a distant band can pull a mark far out, and the centre too.", "In reality the 5f states of Cm are much changed by spin–orbit coupling and by correlation, which are left out, so their figures are only a rough guide.", "The shares of the highest filled and the lowest empty state are means over any states that are degenerate with them. Those within 0.3 eV can differ, since a flatter band nearby can outweigh that state.", "The rest of the states lies in shells that aren't named, such as most elements' outer s, or in no orbital, as between the atoms. Most metals' empty p shells aren't projected on, so their neighbours' counts and shares take in part of that weight.", "The d shell of Cm is wide enough to take in part of the neighbours' states, so its weight in the filled states can be too high.", "These states are calculated without spin–orbit coupling, which would split Tl 6p.", "The remaining notes are on the crystal's structure and ground state.", "Nearly all the compounds of Cm from which the hull is built are copies of like elements' compounds, so a missing competing phase is likelier than usual.", "The ground state's band edges weren't searched for again with spin–orbit coupling, so its gap with that may be too wide. The ground state's two gaps alone don't show whether spin–orbit coupling has inverted the bands.", "With spin–orbit coupling a gap in r²SCAN is usually too narrow, unless the bands are inverted, so it needn't be nearer the real one than the gap without.", "r²SCAN can choose the wrong magnetic order, or give one to a crystal that really has none."], "values": {"filled_shells": {"Tl 6s": {"electrons_per_atom": 0.8, "centre_eV": -6.45, "lower_mark_eV": -6.9, "upper_mark_eV": -4.3}, "Tl 6p": {"electrons_per_atom": 0.8, "centre_eV": -3.66, "lower_mark_eV": -4.9, "upper_mark_eV": -2.1}, "Cm 6d": {"electrons_per_atom": 1.2, "centre_eV": -3.36, "lower_mark_eV": -5.1, "upper_mark_eV": -1.7}, "Cm 5f": {"electrons_per_atom": 7.1, "centre_eV": -1.16, "lower_mark_eV": -2.6, "upper_mark_eV": -0.5}, "O 2p": {"electrons_per_atom": 4.8, "centre_eV": -2.87, "lower_mark_eV": -4.5, "upper_mark_eV": -1.2}}, "shares_within_0.3_eV_of_the_valence_band_top_percent": {"Cm 5f": 62, "O 2p": 33, "Cm 6d": 3, "the rest": 2}, "shares_within_0.3_eV_of_the_conduction_band_bottom_percent": {"O 2p": 38, "Tl 6s": 24, "Cm 5f": 4, "Tl 6p": 2, "Cm 6d": 2, "the rest": 30}, "shares_of_the_highest_filled_state_percent": {"Cm 5f": 58, "O 2p": 36, "Cm 6d": 3, "the rest": 2}, "shares_of_the_lowest_empty_state_percent": {"O 2p": 34, "Tl 6s": 23, "Cm 5f": 4, "Cm 6d": 2, "Tl 6p": 2, "the rest": 36}}, "structure": {"cell": {"a": 9.222, "b": 11.542, "c": 5.774}, "sites": [["Tl", "4a", 0, 0.1808, 0], ["Cm", "4a", 0, 0.3994, 0.4346], ["Cm", "8b", 0.1963, 0.1059, 0.4916], ["O", "4a", 0, 0.0226, 0.2058], ["O", "4a", 0, 0.2213, 0.6464], ["O", "8b", 0.16, 0.4818, 0.713], ["O", "8b", 0.1656, 0.2664, 0.2146]], "relaxed_in": "r²SCAN", "starting_structure": "a guess, made by putting other elements into another crystal's structure, with its cell estimated from like compounds, by learned potentials and a fit to DFT's volumes"}, "ground_state": {"method": "r²SCAN", "program": "our DFT code", "energy_above_hull_meV_per_atom": 7, "magnetic_order": "antiferromagnetic"}, "notes_on_the_results": {"notes": ["The remaining notes are on the crystal's structure and ground state.", "At its size, the gap in r²SCAN is typically 20 to 40% too narrow, by our tests, and can be under half the real one."]}, "run_times": {"this_property": ["Our DFT code, r²SCAN single point with density of states (40 atoms, 60 k-points, 320-point k-mesh for the density of states, spin-polarised): 14 min on 16 vCPUs (Intel Xeon)."]}}